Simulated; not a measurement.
{"title": "Ordered monolayers of R–PO(OH)₂ (R = butyl) on bare Al(111)", "method": "Plane-wave PAW DFT in VASP 6.6.1, at 0 K with no vibrations. rev-vdW-DF2 relaxed the structures, and r²SCAN+rVV10, optB88-vdW and BEEF-vdW are single points on those. The three vdW-DFs use VASP's recommended PAW datasets at 500 eV, and r²SCAN+rVV10 harder ones at 600 eV. The single points have real-space projectors, a dipole correction and on a metal a finer mesh of k-points than the relaxations. Smearing is Gaussian, of 0.15 eV on a metal and otherwise 0.03, and energies are extrapolated to none. At each density, rigid molecules with extended chains were packed from random starts, the learned potential PET-MAD-S with D3 relaxed and varied the best of those, and DFT relaxed the lowest few. The free molecule is the lowest of up to four conformers, with its chain extended. Where a layer seemed to lie too high it had a further start, which was built from a like layer with another tail or on a like face, or came from a longer search on the potential.", "known_errors": "This kind of calculation missed our marks against measured monolayers, each of which was compared at its measured density, or else at the one with the lowest energy per molecule. For 33 layers the change of work function was off by 0.5 to 0.6 eV (69 to 87%, by the functional), mostly too negative, which is about as poor as guessing one value. Only 8 of those were measured from a clean face, and there rev-vdW-DF2 was off by 0.4 eV (56%). The tilts of 22 were off by 23° (109%), mostly too large. The thicknesses of 13 were off by 18%, and the densities of 18 by 19%, both mostly too small. The energies are unchecked. A second, harder search of 55 random layers found a packing over 0.1 eV lower for 3 of them, by up to 0.3 eV (16%). It moved their changes of work function, which depend strongly on the packing, by about 0.14 eV (12%) on average, and by up to 1.6 eV. Finer k-points moved 16 layers' energies by at most 0.02 eV (0.3% on average). The layer is a perfect crystal with at most three molecules in its cell, on a flat face. So small a cell can space the heads unevenly, which overstates a layer's crowding. A real layer has disordered chains, domains and pinholes, and may rebuild the face, as thiolates do on Cu, Ag and Au by binding adatoms. The search started from the stated form of the head, with acidic protons free to move, so another form may be lower. No barrier to forming the layer, or to its falling apart, was calculated. The energies leave out the entropy that a gas loses on binding, and any solvent, so they don't by themselves say which density forms. ", "face": {"name": "bare Al(111)", "made": "The slab was cut from the bulk crystal, with 4 atomic layers. The lowest 2 are held at the bulk's places. It keeps the lattice constants of r²SCAN+rVV10, and was relaxed again in each layer's own cell.", "known_error": "This slab is thin: in single points with six more planes, three layers bound 0.05 to 0.14 eV (3 to 4%) more weakly, and their changes of work function were up to 0.1 eV (8%) more negative."}, "molecule": {"formula": "C₄H₁₁O₃P", "smiles": "OP(=O)(O)CCCC", "R": "butyl"}, "equation": "R–PO(OH)₂ → RPO₃* + H₂", "notation": "* marks what is on the face, and a negative energy is downhill from the clean face and the gas. A tilt is from the face's normal, and the thickness runs from the clean face's highest atom to each molecule's highest, both other than H, and is averaged over the cell's molecules. The change of work function is that of the vacuum level over the face, against that under the slab.", "layers": [{"molecules_per_nm²": 4.84, "area_per_molecule_Å²": 20.7, "molecules_in_the_cell": 1, "k_points": "10×10", "energy_of_the_equation_per_molecule_eV": {"rev-vdW-DF2": -4.15, "r²SCAN+rVV10": -4.3, "optB88-vdW": -4.73, "BEEF-vdW": -3.91}, "energy_per_area_in_rev-vdW-DF2_eV_per_nm²": -20.1, "change_of_work_function_eV": {"rev-vdW-DF2": -1.83, "r²SCAN+rVV10": -1.92, "optB88-vdW": -1.78, "BEEF-vdW": -1.77}, "work_function_of_the_clean_slab_eV": {"rev-vdW-DF2": 4.3, "r²SCAN+rVV10": 4.21, "optB88-vdW": 4.26, "BEEF-vdW": 4.32}, "tilt_of_each_tail_degrees": [40], "thickness_Å": 8.1, "gauche_bonds_within_the_cell's_tails": 0, "each_molecule's_bonds_to_the_face_Å": ["O–Al 1.78, O–Al 1.80, O–Al 1.82"], "packings_relaxed_with_the_potential": 58, "DFT's_other_packings_above_it_eV_per_molecule": [0.68, 0.76, 0.81], "doubts": ["Some of these results are doubtful; see the notes after them."], "notes_on_the_results": {"doubts": ["The molecules have pulled 1 Al a cell out of the face, so they may go on to etch it."]}}, {"molecules_per_nm²": 4.15, "area_per_molecule_Å²": 24.1, "molecules_in_the_cell": 2, "k_points": "4×9", "energy_of_the_equation_per_molecule_eV": {"rev-vdW-DF2": -3.83, "r²SCAN+rVV10": -3.84, "optB88-vdW": -4.29, "BEEF-vdW": -3.61}, "energy_per_area_in_rev-vdW-DF2_eV_per_nm²": -15.9, "change_of_work_function_eV": {"rev-vdW-DF2": -1.26, "r²SCAN+rVV10": -1.35, "optB88-vdW": -1.21, "BEEF-vdW": -1.17}, "work_function_of_the_clean_slab_eV": {"rev-vdW-DF2": 4.23, "r²SCAN+rVV10": 4.15, "optB88-vdW": 4.21, "BEEF-vdW": 4.27}, "tilt_of_each_tail_degrees": [37, 29], "thickness_Å": 7.7, "gauche_bonds_within_the_cell's_tails": 0, "each_molecule's_bonds_to_the_face_Å": ["O–Al 1.81, O–Al 1.85, O–Al 1.87", "O–Al 1.79, O–Al 1.80, O–Al 1.86"], "packings_relaxed_with_the_potential": 80, "DFT's_other_packings_above_it_eV_per_molecule": [0.36, 0.36], "doubts": ["Some of these results are doubtful; see the notes after them."], "notes_on_the_results": {"doubts": ["The molecules have pulled 1 Al a cell out of the face, so they may go on to etch it."]}}, {"molecules_per_nm²": 3.63, "area_per_molecule_Å²": 27.6, "molecules_in_the_cell": 1, "k_points": "8×8", "energy_of_the_equation_per_molecule_eV": {"rev-vdW-DF2": -3.47, "r²SCAN+rVV10": -3.58, "optB88-vdW": -3.79, "BEEF-vdW": -3.3}, "energy_per_area_in_rev-vdW-DF2_eV_per_nm²": -12.6, "change_of_work_function_eV": {"rev-vdW-DF2": -1.15, "r²SCAN+rVV10": -1.22, "optB88-vdW": -1.09, "BEEF-vdW": -1.01}, "work_function_of_the_clean_slab_eV": {"rev-vdW-DF2": 4.25, "r²SCAN+rVV10": 4.17, "optB88-vdW": 4.22, "BEEF-vdW": 4.29}, "tilt_of_each_tail_degrees": [45], "thickness_Å": 6.8, "gauche_bonds_within_the_cell's_tails": 0, "each_molecule's_bonds_to_the_face_Å": ["O–Al 1.85, O–Al 1.85, O–Al 1.86"], "packings_relaxed_with_the_potential": 75, "DFT's_other_packings_above_it_eV_per_molecule": [0.01, 0.03]}], "between_the_densities": {"molecules_per_nm²_with_the_lowest_energy_per_molecule": {"rev-vdW-DF2": 4.84, "r²SCAN+rVV10": 4.84, "optB88-vdW": 4.84, "BEEF-vdW": 4.84}, "one_density_is_within_0.05_eV_of_the_lowest_in_every_method": true, "energy_of_each_added_molecule_eV": {"from 3.63 to 4.15 per nm²": {"rev-vdW-DF2": -6.4, "r²SCAN+rVV10": -5.7, "optB88-vdW": -7.8, "BEEF-vdW": -5.8}, "from 4.15 to 4.84 per nm²": {"rev-vdW-DF2": -6.1, "r²SCAN+rVV10": -7.0, "optB88-vdW": -7.3, "BEEF-vdW": -5.7}}, "note": "An added molecule's energy is a small difference between two layers, which magnifies their errors several times."}, "structure_of_one_layer": {"molecules_per_nm²": 4.84, "cell_Å": [[-4.23, -2.442, 0.0], [0.0, -4.885, 0.0], [0.0, 0.0, 36.0]], "atoms_Å": ["Al -2.82 -3.26 1.00 held", "Al -1.41 -4.07 3.30 held", "Al -0.01 0.02 5.71", "Al -2.81 -3.25 7.87", "Al -1.41 -0.81 1.00 held", "Al 0.00 -1.63 3.30 held", "Al -2.83 -4.89 5.69", "Al -1.43 -0.83 7.96", "Al 0.00 -3.26 1.00 held", "Al -2.82 -1.63 3.30 held", "Al -1.40 -2.44 5.66", "Al -0.78 -5.38 10.44", "O -4.56 -6.16 10.90", "P -3.57 -5.30 11.70", "O -2.12 -5.80 11.60", "O -3.66 -3.84 11.20", "C -4.07 -5.30 13.43", "C -4.20 -6.66 14.12", "C -4.71 -6.51 15.56", "C -4.93 -7.84 16.26", "H -3.35 -4.65 13.97", "H -5.04 -4.77 13.44", "H -3.23 -7.18 14.10", "H -4.90 -7.29 13.54", "H -5.65 -5.94 15.54", "H -3.99 -5.90 16.13", "H -5.65 -8.47 15.71", "H -3.99 -8.42 16.34", "H -5.32 -7.70 17.28"]}, "run_times": ["rev-vdW-DF2 relaxation of a molecule in VASP, with the learned potential PET-MAD-S choosing the steps, 4 runs (19 atoms): 325 to 1,616 s each on 32 vCPUs (AMD EPYC).", "single points of a molecule in VASP, in rev-vdW-DF2, optB88-vdW, BEEF-vdW (19 atoms): 177 s on 32 vCPUs (Intel Xeon).", "single points of a molecule in VASP, in r²SCAN+rVV10 (19 atoms): 283 s on 32 vCPUs (AMD EPYC).", "rev-vdW-DF2 relaxation of a molecule in VASP, with the learned potential PET-MAD-S choosing the steps (2 atoms): 160 s on 8 vCPUs (AMD EPYC).", "single points of a molecule in VASP, in rev-vdW-DF2, optB88-vdW, BEEF-vdW (2 atoms): 206 s on 8 vCPUs (AMD EPYC).", "single points of a molecule in VASP, in r²SCAN+rVV10 (2 atoms): 183 s on 8 vCPUs (AMD EPYC).", "search over packings with the learned potential PET-MAD-S and D3, 2 runs (29 to 33 atoms): 152 to 228 s each on 16 vCPUs (AMD EPYC).", "rev-vdW-DF2 relaxation in VASP, with the learned potential PET-MAD-S choosing the steps, 15 runs (12 to 33 atoms): 369 to 1,867 s each on 16 vCPUs (AMD EPYC, Intel Xeon).", "single points in VASP, in rev-vdW-DF2, optB88-vdW, BEEF-vdW, 7 runs (12 to 33 atoms): 394 to 1,063 s each on 16 vCPUs (AMD EPYC, Intel Xeon).", "single points in VASP, in r²SCAN+rVV10, 6 runs (12 to 62 atoms): 658 to 1,788 s each on 32 vCPUs (AMD EPYC, Intel Xeon).", "single points in VASP, in rev-vdW-DF2, with spin, 2 runs (29 to 33 atoms): 284 to 352 s each on 16 vCPUs (AMD EPYC, Intel Xeon).", "search over packings with the learned potential PET-MAD-S and D3 (62 atoms): 414 s on 32 vCPUs (AMD EPYC).", "rev-vdW-DF2 relaxation in VASP, with the learned potential PET-MAD-S choosing the steps, 4 runs (62 atoms): 962 to 2,816 s each on 32 vCPUs (Intel Xeon).", "single points in VASP, in rev-vdW-DF2, optB88-vdW, BEEF-vdW (62 atoms): 1,791 s on 32 vCPUs (AMD EPYC).", "single points in VASP, in rev-vdW-DF2, with spin (62 atoms): 485 s on 32 vCPUs (Intel Xeon)."]}